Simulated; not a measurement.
{"formula": "Ba4HfNb9O18", "space_group": "P4/mmm", "property": "orbital make-up of the electronic states", "method": {"name": "r²SCAN, with Löwdin's projections of the states", "program": "our DFT code", "known_error": "In our tests on 61 crystals, our DFT code and VASP agreed within 0.05 eV on a centre and 1 point on a share nine times in ten, but another choice of orbitals often changes a share by 10 to 60% of itself, and typically moves a centre by 0.1 eV, or by 0.3 for an early metal's d and 0.7 for a metal's p."}, "notes": ["Our DFT code projects the states on free atoms' orbitals, made orthogonal by Löwdin's method, and our own script averages over energy, so counts and shares are approximate.", "A shell's centre is the mean energy of the middle 80% of its filled states, over all its element's atoms, and its marks are the means around their 10% and 90% points. Its count includes its share of the bonds, so a formally empty shell has one too.", "What a shell has below the lowest energy that is counted, as in the 2s bands of N, O and F, is left out, so its count can be short.", "Energies are from the Fermi level, and states are counted down to −12 eV, or −17 for Ba 5p. A shell may have gaps between its marks, so its centre is a mean and needn't be a level. Weight in a distant band can pull a mark far out, and the centre too.", "Densities of states are of both spins, and are converged to about 5%, except beside narrow peaks and in dips. Those at the Fermi level are averaged over about 0.1 eV, so beside a steep edge they take in its tail.", "The rest of the states lies in shells that aren't named, such as most elements' outer s, or in no orbital, as between the atoms. Most metals' empty p shells aren't projected on, so their neighbours' counts and shares take in part of that weight.", "The empty d shell of Ba is projected on for the shares, and not for the counts.", "The d shell of Ba is wide enough to take in part of the neighbours' states, so its weight at the Fermi level can be too high.", "These states are calculated without spin–orbit coupling, which would split Ba 5p and Hf 5d."], "structure": {"cell": {"a": 4.183, "c": 24.659}, "sites": [["Ba", "2g", 0, 0, 0.0839], ["Ba", "2g", 0, 0, 0.4167], ["Hf", "1c", 0.5, 0.5, 0], ["Nb", "1d", 0.5, 0.5, 0.5], ["Nb", "2h", 0.5, 0.5, 0.1696], ["Nb", "2h", 0.5, 0.5, 0.3328], ["Nb", "4i", 0, 0.5, 0.2516], ["O", "2e", 0, 0.5, 0.5], ["O", "2f", 0, 0.5, 0], ["O", "2g", 0, 0, 0.252], ["O", "2h", 0.5, 0.5, 0.0843], ["O", "2h", 0.5, 0.5, 0.4202], ["O", "4i", 0, 0.5, 0.1662], ["O", "4i", 0, 0.5, 0.3375]], "relaxed_in": "r²SCAN", "starting_structure": "a guess, made by putting other elements into another crystal's structure, and relaxing or resizing it with learned potentials"}, "values": {"filled_shells": {"Ba 5p": {"electrons_per_atom": 5.9, "centre_eV": -13.57, "lower_mark_eV": -13.9, "upper_mark_eV": -12.2}, "Hf 5d": {"electrons_per_atom": 1.7, "centre_eV": -5.37, "lower_mark_eV": -6.4, "upper_mark_eV": -4.0}, "Nb 4d": {"electrons_per_atom": 3.3, "centre_eV": -3.76, "lower_mark_eV": -7.6, "upper_mark_eV": -0.5}, "O 2p": {"electrons_per_atom": 4.9, "centre_eV": -5.54, "lower_mark_eV": -7.5, "upper_mark_eV": -3.7}}, "states_at_the_fermi_level_per_eV_per_atom": 0.14, "mean_states_per_eV_per_atom_in_ranges_from_the_fermi_level": {"−1.5 to 0 eV": 0.19, "−0.3 to 0 eV": 0.18, "0 to 0.3 eV": 0.14, "0 to 1.5 eV": 0.34}, "shares_at_the_fermi_level_percent": {"Nb 4d": 84, "O 2p": 11, "Ba 5d": 2, "Hf 5d": 1, "the rest": 3}, "states_at_the_fermi_level_per_eV_per_atom_of_its_element": {"Ba 5d": 0.018, "Hf 5d": 0.024, "Nb 4d": 0.43, "O 2p": 0.027}}, "ground_state": {"method": "r²SCAN", "program": "our DFT code", "energy_above_hull_meV_per_atom": 1, "magnetic_order": "none"}, "notes_on_the_results": {"notes": ["Within 1.5 eV of the Fermi level the density of states, per eV and atom and averaged over about 0.1 eV, is highest (0.57) at the upper end of that range. Within 1.5 eV of the Fermi level it is lowest (0.11) at −1.20 eV."]}, "run_times": {"this_property": ["Our DFT code, r²SCAN single point with density of states, 2 runs (32 atoms, 243 k-points, 768-point k-mesh for the density of states): 61 to 99 s each on 16 vCPUs.", "Of these, the runs added for the analysis of the shells (methods run: r²SCAN) used 16 vCPU-minutes.", "Of these, the runs added for the analysis of the Fermi level (methods run: r²SCAN) used 26 vCPU-minutes.", "A calculation may also rest on runs that weren't added for it."]}}